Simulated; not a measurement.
{"material": "Cmce Ga(100) on Pna2₁ BeSiN₂(010)", "family": "metals on semiconductors and insulators", "design": {"substrate": "BeSiN2", "film": "Ga", "fit": 1}, "method": "One abrupt interface between two stoichiometric slabs in vacuum, at 0 K, with the film strained to the substrate. Indices are on the axes of each space group's standard setting. Each crystal was relaxed beforehand in r²SCAN+rVV10 in VASP. The learned potential PET-MAD ranked its faces and endings, and with D3 chose the arrangement, and but for magnetic metals and some other magnets set the film's thinning and inner displacements and each slab's far face, which DFT holds as they are. r²SCAN+rVV10 in our DFT code (PAW, 480 eV, dipole correction) relaxed up to 6 Å on each side of the interface, and the same atoms of each slab alone, for up to three pairs of endings. The values are those of the pair with the highest work of separation less the cost of its two cuts, which is the potential's less what the bare slabs gain in DFT. Band edges are those of the unstrained bulk crystals in HSE06, plus any spin–orbit shift from r²SCAN in VASP, lined up by the atoms' potentials in each slab's middle, and followed to the interface along any field there.", "check_against_measurements": {"summary": "The barriers were compared with published measurements on 249 pairs, whatever face was measured and with a pair's two barriers related by its measured gap, and were 0.45 eV off for electrons and 0.53 for holes (root mean square), with the largest misses on wide gaps. Their differences between two substrates under one metal beat predicting none, though for electrons only narrowly without the gaps of over 5 eV, but those between two metals on one substrate didn't: they were 0.44 eV off against 0.38, though 70% of those measured at 0.2 eV or more had the right sign. The works were compared with those of 62 pairs, mostly from liquid drops on ceramics or glass and then raised by 28% (the median by which the solid metals' calculated surface energies exceed their liquids' measured surface tensions), and were 0.76 J/m² too high on average, most of all on nitrides, SiC and diamond, and their differences were worse than predicting none (1.04 against 0.54 J/m²). The dipole is unchecked. Where two metals' barriers were calculated to differ by 0.65 eV or more, the measured difference was typically a third of that, so a ranking of metals is the calculation's, and may not hold in real contacts. The 25 electron barriers that were calculated at 0.6 eV or less, with 1.5 eV or more for holes, were 0.5 eV too low on average. About a fifth of the library was added after this comparison: most of its magnets, ordered alloys and semimetals, every crystal of over 24 atoms, and those with Pr, Nd or a noble gas. Eleven electron barriers with those metals, seven of them Cr's, were then 0.77 eV off, or 0.43 without Cr on BN, which was 2.2 eV too low. Three more were stopped unfinished.", "properties": {"electron barrier": {"bar": "missed, with an error in a change of substrate of 0.63 eV, against a bar of 0.40 and 1.31 for predicting no change", "least_change_taken_as_resolved": "0.65 eV"}, "hole barrier": {"bar": "missed, with an error in a change of substrate of 0.80 eV, against a bar of 0.40 and 1.71 for predicting no change", "least_change_taken_as_resolved": "0.8 eV"}}, "failed": {"a barrier's change between two metals on one substrate": "an error of 0.44 eV, against a bar of 0.40 and 0.38 for predicting no change", "work of separation": "an error in a change of 1.04 J/m², against a bar of 0.45 and 0.54 for predicting no change"}}, "known_limit": "Against measurements of liquid metals on crystals with a gap, this method's works of separation did worse than predicting no change. They are those of ideal, clean faces, and can be many times the measured ones, above all on diamond, SiC and nitrides.", "warnings": ["Nothing tests how far the two crystals would react in time, or whether this interface could be grown. Other faces, endings or oxygen contents can give very different values."], "caution": "Some of these results are doubtful; see the notes after them.", "substrate": {"formula": "BeSiN2", "space_group": "Pna2_1", "lattice_lengths_A": [4.969, 5.739, 4.672], "face": "(010)", "cells_in_the_ending": 1, "outer_planes_before_relaxing": "BeSiN₂, BeSiN₂ at 1.5 Å, BeSiN₂ at 2.9 Å", "on_the_relaxed_bare_face": "each element's outermost atom lies at a depth of 0.0 Å for N, 0.2 Å for Be and 0.2 Å for Si", "hse06_gap_eV": 6.5, "r2scan_rvv10_gap_without_spin_orbit_coupling_eV": 5.76, "spin_orbit_coupling_included": false, "bare_ionisation_energy_eV": 7.64, "bare_electron_affinity_eV": 1.14}, "film": {"formula": "Ga", "space_group": "Cmce", "lattice_lengths_A": [4.465, 7.564, 4.483], "face": "(100)", "cells_in_the_ending": 1, "outer_planes_before_relaxing": "Ga₄, Ga₄ at 2.2 Å", "note": "The lattice lengths are the unstrained crystal's, and the bare levels the strained film's.", "bare_work_function_eV": 4.48}, "fit": "2 cells of Ga(100) on 3 of BeSiN₂(010), with [001] along [001], in 69.7 Å² and 192 atoms; the film is strained by +4.2% and −1.5% in the plane and −2.1% along its normal", "values": {"electron_barrier_eV": 2.9, "hole_barrier_eV": 3.6, "work_of_separation_J_per_m2": 1.3, "shortest_distance_across_A": 1.98, "interface_dipole_eV": 0.44}, "standard_errors": {}, "definitions": {"electron_barrier_eV": "The substrate's conduction edge less the Fermi level.", "hole_barrier_eV": "The Fermi level less the substrate's valence edge.", "work_of_separation_J_per_m2": "The energy to part the interface into two relaxed slabs, with the film still strained.", "shortest_distance_across_A": "The shortest distance between an atom of the substrate and one of the film.", "interface_dipole_eV": "How far joining raises the film's levels against the substrate's, from where a common vacuum level puts them."}, "search": ["the learned potential PET-MAD, with D3's dispersion, relaxed 32 placings of 2 pairs of endings, and has a work of separation of 1.37 J/m² for this one", "BeSiN₂ ends, before relaxing and in one cell of its face, in BeSiN₂, BeSiN₂ at 1.5 Å, BeSiN₂ at 2.9 Å", "Ga ends, before relaxing and in one cell of its face, in Ga₄, Ga₄ at 2.2 Å"], "other_endings": ["in the same DFT with BeSiN₂ ending in another arrangement of the same planes, which ranks 0.07 J/m² behind: electron barrier 3.29 eV, hole barrier 3.22 eV, dipole −0.04 eV and work of separation 1.18 J/m², with a bare ionisation energy of 7.73 eV for BeSiN₂ and Ga–N nearest across (its joined cell's furthest atom, of Ga, moved 2.19 Å; less sure, for a rearranged joined cell)"], "bonding": "shortest distance across 1.98 Å (Ga–N, the film's atom first); contacts within 1.17 times their covalent radii and 0.7 Å of both atoms' shortest: Ga–N 7.2 per nm² at 1.98–2.13 Å, Ga–Si 2.9 per nm² at 2.59–2.63 Å", "structure": {"cell_A": [[4.672, 0.0, 0.0], [0.0, 14.908, 0.0], [0.0, 0.0, 43.2]], "symbols": "N Si Be N N Be Si N N Si Be N N Be Si N N Si Be N N Be Si N N Si Be N N Be Si N N Si Be N N Be Si N N Si Be N N Be Si N N Si Be N N Be Si N N Si Be N N Be Si N N Si Be N N Be Si N N Si Be N N Be Si N N Si Be N N Be Si N N Si Be N N Be Si N N Si Be N N Be Si N N Si Be N N Be Si N N Si Be N N Be Si N N Si Be N N Be Si N N Si Be N N Be Si N N Si Be N N Be Si N Ga Ga Ga Ga Ga Ga Ga Ga Ga Ga Ga Ga Ga Ga Ga Ga Ga Ga Ga Ga Ga Ga Ga Ga Ga Ga Ga Ga Ga Ga Ga Ga Ga Ga Ga Ga Ga Ga Ga Ga Ga Ga Ga Ga Ga Ga Ga Ga", "substrate_atoms": 144, "positions_from_the_learned_potential_A": [[0.58, 2.9, 7.17], [2.19, 3.06, 7.4], [4.58, 4.34, 7.39], [2.97, 4.52, 7.23], [2.92, 2.04, 8.56], [0.0, 2.04, 8.51], [2.34, 0.42, 8.58], [0.59, 0.37, 8.61], [2.92, 4.59, 10.03], [0.0, 4.54, 10.05], [2.33, 2.91, 10.08], [0.57, 2.9, 10.06], [0.56, 0.42, 11.45], [2.34, 0.41, 11.47], [0.0, 2.06, 11.47], [2.93, 2.09, 11.48], [0.59, 2.88, 12.89], [2.34, 2.91, 12.9], [0.0, 4.56, 12.9], [2.9, 4.55, 12.92], [2.9, 2.06, 14.32], [0.0, 2.07, 14.34], [2.34, 0.42, 14.34], [0.59, 0.39, 14.35], [2.93, 4.58, 15.75], [0.0, 4.55, 15.77], [2.34, 2.89, 15.77], [0.56, 2.91, 15.79], [0.56, 0.42, 17.19], [2.34, 0.41, 17.2], [0.0, 2.06, 17.21], [2.93, 2.09, 17.22], [0.59, 2.88, 18.63], [2.34, 2.91, 18.63], [0.0, 4.56, 18.63], [2.91, 4.55, 18.65], [2.9, 2.07, 20.06], [4.67, 2.07, 20.07], [2.34, 0.43, 20.01], [0.6, 0.4, 20.05], [2.93, 4.58, 21.49], [0.01, 4.56, 21.52], [2.35, 2.9, 21.54], [0.58, 2.93, 21.6], [0.63, 0.41, 22.82], [2.25, 0.6, 22.62], [4.65, 2.01, 22.98], [2.94, 2.02, 22.94], [0.58, 7.86, 7.17], [2.19, 8.02, 7.4], [4.58, 9.31, 7.39], [2.97, 9.49, 7.23], [2.92, 7.01, 8.56], [0.0, 7.01, 8.51], [2.34, 5.39, 8.58], [0.59, 5.34, 8.61], [2.92, 9.55, 10.03], [0.0, 9.51, 10.05], [2.33, 7.87, 10.08], [0.57, 7.87, 10.06], [0.56, 5.39, 11.45], [2.34, 5.38, 11.47], [0.0, 7.03, 11.47], [2.93, 7.06, 11.48], [0.59, 7.85, 12.89], [2.34, 7.88, 12.9], [0.0, 9.53, 12.9], [2.9, 9.52, 12.92], [2.9, 7.03, 14.32], [0.0, 7.04, 14.34], [2.34, 5.39, 14.34], [0.59, 5.36, 14.35], [2.93, 9.55, 15.75], [0.0, 9.52, 15.77], [2.34, 7.86, 15.77], [0.56, 7.88, 15.79], [0.56, 5.39, 17.19], [2.34, 5.38, 17.2], [0.0, 7.03, 17.21], [2.93, 7.06, 17.22], [0.59, 7.85, 18.63], [2.34, 7.88, 18.63], [0.0, 9.53, 18.62], [2.91, 9.51, 18.65], [2.9, 7.04, 20.06], [4.67, 7.05, 20.06], [2.34, 5.4, 20.04], [0.6, 5.36, 20.1], [2.93, 9.55, 21.48], [4.67, 9.54, 21.48], [2.34, 7.89, 21.52], [0.58, 7.91, 21.54], [0.62, 5.47, 22.9], [2.27, 5.57, 22.67], [4.65, 7.1, 22.96], [2.94, 7.02, 22.94], [0.58, 12.83, 7.17], [2.19, 12.99, 7.4], [4.58, 14.28, 7.39], [2.97, 14.46, 7.23], [2.92, 11.98, 8.56], [0.0, 11.98, 8.51], [2.34, 10.36, 8.58], [0.59, 10.31, 8.61], [2.92, 14.52, 10.03], [0.0, 14.48, 10.05], [2.33, 12.84, 10.08], [0.57, 12.84, 10.06], [0.56, 10.36, 11.45], [2.34, 10.35, 11.47], [0.0, 12.0, 11.47], [2.93, 12.03, 11.48], [0.59, 12.82, 12.89], [2.34, 12.85, 12.9], [0.0, 14.5, 12.9], [2.9, 14.49, 12.92], [2.9, 12.0, 14.32], [0.0, 12.01, 14.34], [2.34, 10.36, 14.34], [0.59, 10.33, 14.35], [2.93, 14.51, 15.75], [0.0, 14.49, 15.77], [2.34, 12.83, 15.77], [0.56, 12.85, 15.79], [0.56, 10.36, 17.19], [2.34, 10.35, 17.2], [0.0, 12.0, 17.21], [2.93, 12.03, 17.22], [0.59, 12.82, 18.62], [2.33, 12.85, 18.62], [0.0, 14.5, 18.61], [2.91, 14.48, 18.63], [2.9, 12.01, 20.04], [4.67, 12.02, 20.05], [2.34, 10.38, 20.02], [0.59, 10.34, 20.07], [2.94, 14.52, 21.45], [0.01, 14.48, 21.45], [2.33, 12.86, 21.5], [0.57, 12.85, 21.51], [0.6, 10.4, 22.9], [2.26, 10.54, 22.66], [4.64, 12.06, 22.95], [2.92, 12.01, 22.88], [4.56, 2.84, 36.03], [0.44, 12.81, 36.03], [2.22, 1.63, 36.03], [2.78, 14.02, 36.03], [4.35, 14.14, 33.8], [0.66, 1.53, 33.79], [2.01, 12.71, 33.79], [2.99, 2.96, 33.8], [4.45, 2.93, 31.6], [0.56, 12.74, 31.6], [2.11, 1.55, 31.6], [2.89, 14.11, 31.6], [4.42, 14.05, 29.39], [0.48, 1.46, 29.58], [2.13, 12.84, 29.34], [2.75, 2.88, 29.28], [0.22, 3.08, 27.66], [0.56, 12.78, 27.24], [2.59, 1.63, 26.9], [2.94, 14.04, 26.78], [0.17, 14.04, 24.7], [0.3, 1.54, 25.58], [2.31, 12.52, 24.7], [2.71, 3.09, 24.64], [4.56, 10.29, 36.03], [0.44, 5.36, 36.03], [2.22, 9.08, 36.03], [2.78, 6.57, 36.03], [4.35, 6.69, 33.8], [0.66, 8.98, 33.79], [2.01, 5.25, 33.79], [2.99, 10.41, 33.8], [4.45, 10.39, 31.6], [0.56, 5.28, 31.6], [2.11, 9.01, 31.6], [2.89, 6.66, 31.6], [4.33, 6.62, 29.31], [0.43, 9.01, 29.35], [2.0, 5.29, 29.25], [2.85, 10.53, 29.63], [0.35, 10.3, 27.0], [0.53, 5.47, 26.91], [2.58, 8.88, 27.79], [2.89, 6.56, 26.91], [2.44, 7.72, 24.71], [0.28, 9.17, 24.54], [0.43, 4.34, 24.64], [2.72, 10.2, 25.62]], "relaxed_positions_A": [[0.58, 2.9, 7.17], [2.19, 3.06, 7.4], [4.58, 4.34, 7.39], [2.97, 4.52, 7.23], [2.92, 2.04, 8.56], [0.0, 2.04, 8.51], [2.34, 0.42, 8.58], [0.59, 0.37, 8.61], [2.92, 4.59, 10.03], [0.0, 4.54, 10.05], [2.33, 2.91, 10.08], [0.57, 2.9, 10.06], [0.56, 0.42, 11.45], [2.34, 0.41, 11.47], [0.0, 2.06, 11.47], [2.93, 2.09, 11.48], [0.59, 2.88, 12.89], [2.34, 2.91, 12.9], [0.0, 4.56, 12.9], [2.9, 4.55, 12.92], [2.9, 2.06, 14.32], [0.0, 2.07, 14.34], [2.34, 0.42, 14.34], [0.59, 0.39, 14.35], [2.93, 4.58, 15.75], [0.0, 4.55, 15.77], [2.34, 2.89, 15.77], [0.56, 2.91, 15.79], [0.56, 0.42, 17.19], [2.34, 0.41, 17.2], [0.0, 2.06, 17.21], [2.93, 2.09, 17.22], [0.59, 2.88, 18.63], [2.34, 2.91, 18.65], [0.0, 4.56, 18.65], [2.9, 4.55, 18.66], [2.9, 2.07, 20.07], [4.67, 2.08, 20.1], [2.34, 0.43, 20.04], [0.59, 0.4, 20.05], [2.93, 4.58, 21.52], [0.01, 4.56, 21.55], [2.34, 2.89, 21.59], [0.57, 2.92, 21.62], [0.63, 0.41, 22.83], [2.26, 0.56, 22.69], [4.65, 2.01, 23.04], [2.93, 2.02, 22.97], [0.58, 7.86, 7.17], [2.19, 8.02, 7.4], [4.58, 9.31, 7.39], [2.97, 9.49, 7.23], [2.92, 7.01, 8.56], [0.0, 7.01, 8.51], [2.34, 5.39, 8.58], [0.59, 5.34, 8.61], [2.92, 9.55, 10.03], [0.0, 9.51, 10.05], [2.33, 7.87, 10.08], [0.57, 7.87, 10.06], [0.56, 5.39, 11.45], [2.34, 5.38, 11.47], [0.0, 7.03, 11.47], [2.93, 7.06, 11.48], [0.59, 7.85, 12.89], [2.34, 7.88, 12.9], [0.0, 9.53, 12.9], [2.9, 9.52, 12.92], [2.9, 7.03, 14.32], [0.0, 7.04, 14.34], [2.34, 5.39, 14.34], [0.59, 5.36, 14.35], [2.93, 9.55, 15.75], [0.0, 9.52, 15.77], [2.34, 7.86, 15.77], [0.56, 7.88, 15.79], [0.56, 5.39, 17.19], [2.34, 5.38, 17.2], [0.0, 7.03, 17.21], [2.93, 7.06, 17.22], [0.59, 7.84, 18.63], [2.34, 7.87, 18.64], [0.0, 9.52, 18.64], [2.9, 9.51, 18.65], [2.9, 7.03, 20.07], [4.67, 7.04, 20.09], [2.34, 5.39, 20.07], [0.59, 5.36, 20.11], [2.92, 9.55, 21.49], [4.67, 9.54, 21.51], [2.33, 7.88, 21.55], [0.57, 7.91, 21.54], [0.62, 5.46, 22.93], [2.27, 5.54, 22.74], [4.66, 7.11, 23.0], [2.93, 7.02, 22.95], [0.58, 12.83, 7.17], [2.19, 12.99, 7.4], [4.58, 14.28, 7.39], [2.97, 14.46, 7.23], [2.92, 11.98, 8.56], [0.0, 11.98, 8.51], [2.34, 10.36, 8.58], [0.59, 10.31, 8.61], [2.92, 14.52, 10.03], [0.0, 14.48, 10.05], [2.33, 12.84, 10.08], [0.57, 12.84, 10.06], [0.56, 10.36, 11.45], [2.34, 10.35, 11.47], [0.0, 12.0, 11.47], [2.93, 12.03, 11.48], [0.59, 12.82, 12.89], [2.34, 12.85, 12.9], [0.0, 14.5, 12.9], [2.9, 14.49, 12.92], [2.9, 12.0, 14.32], [0.0, 12.01, 14.34], [2.34, 10.36, 14.34], [0.59, 10.33, 14.35], [2.93, 14.51, 15.75], [0.0, 14.49, 15.77], [2.34, 12.83, 15.77], [0.56, 12.85, 15.79], [0.56, 10.36, 17.19], [2.34, 10.35, 17.2], [0.0, 12.0, 17.21], [2.93, 12.03, 17.22], [0.59, 12.82, 18.62], [2.34, 12.85, 18.63], [0.0, 14.5, 18.62], [2.9, 14.49, 18.64], [2.9, 12.0, 20.04], [4.66, 12.02, 20.07], [2.33, 10.37, 20.05], [0.59, 10.34, 20.08], [2.93, 14.52, 21.46], [0.0, 14.49, 21.47], [2.32, 12.85, 21.51], [0.56, 12.85, 21.51], [0.6, 10.41, 22.91], [2.25, 10.53, 22.69], [4.62, 12.07, 22.96], [2.9, 11.99, 22.85], [4.63, 2.81, 36.0], [0.51, 12.78, 36.0], [2.3, 1.6, 35.99], [2.85, 13.99, 36.0], [4.42, 14.11, 33.76], [0.73, 1.5, 33.75], [2.08, 12.67, 33.75], [3.06, 2.92, 33.76], [4.52, 2.9, 31.57], [0.63, 12.7, 31.57], [2.18, 1.52, 31.56], [2.96, 14.08, 31.57], [4.48, 14.02, 29.38], [0.65, 1.4, 29.5], [2.16, 12.81, 29.36], [2.87, 2.88, 29.31], [0.18, 3.06, 27.63], [0.74, 12.77, 27.21], [2.69, 1.63, 26.93], [3.09, 14.03, 27.01], [0.24, 13.94, 24.72], [0.44, 1.37, 25.68], [2.5, 12.61, 24.74], [2.59, 3.09, 24.68], [4.63, 10.26, 36.0], [0.51, 5.33, 36.0], [2.3, 9.05, 35.99], [2.85, 6.53, 36.0], [4.42, 6.65, 33.76], [0.73, 8.95, 33.75], [2.08, 5.22, 33.75], [3.06, 10.38, 33.76], [4.52, 10.35, 31.57], [0.63, 5.25, 31.57], [2.18, 8.97, 31.56], [2.96, 6.62, 31.57], [4.32, 6.62, 29.3], [0.54, 8.94, 29.38], [2.0, 5.23, 29.3], [2.99, 10.53, 29.59], [0.34, 10.28, 27.12], [0.58, 5.42, 26.97], [2.62, 8.84, 27.81], [2.9, 6.52, 26.93], [2.52, 7.74, 24.75], [0.32, 9.16, 24.6], [0.24, 4.32, 24.69], [2.75, 10.27, 25.68]], "largest_force_eV_per_A": 0.069}, "notes_on_the_results": {"warnings": ["The joined cell has rearranged, moving an atom of Ga in Ga by 2.3 Å, and another search could end elsewhere."]}, "run_times": ["structure search with the learned potential PET-MAD and D3 (192 atoms): 729 s on 16 vCPUs (AMD EPYC).", "r²SCAN+rVV10 potentials and edges of a bulk crystal in our DFT code (16 atoms): 6 s on 16 vCPUs (AMD EPYC).", "HSE06 band edges of a bulk crystal in our DFT code (16 atoms): 7 s on 16 vCPUs (AMD EPYC).", "r²SCAN+rVV10 relaxation of a slab in our DFT code, 5 runs (48 to 192 atoms): 52 to 1,340 s each on 16 vCPUs (Intel Xeon).", "r²SCAN+rVV10 single point of a slab in our DFT code, 5 runs (48 to 192 atoms): 60 to 547 s each on 16 vCPUs (Intel Xeon)."]}